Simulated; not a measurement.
{"fragment": "SiHCl2", "formula": "SiHCl2", "covered_by": "F*, about 15.4 a nm²", "face": "C54-TiSi₂(111)", "about": "Part of a network of reactions for the thermal atomic layer deposition of TiSi2 on itself. The slab was cut from the crystal at rev-vdW-DF2's lattice (a = 4.805, b = 8.267, c = 8.541 Å), and is 6.9 Å thick, with its lowest 42% of atoms held and Si outermost. In rev-vdW-DF2 it had the lowest surface energy of 26 endings of 9 low-index faces that aren't polar, each in its smallest cell, at chemical potentials midway between those of the film's equilibria with its two neighbouring solids. In rev-vdW-DF2's tests of this slab with Cl, CO and an adatom, a finer k-mesh than the energies' moved an energy of adsorption by up to 0.01 eV (1.1%), a wider cell (where the site was the same) by 0.006 eV (0.5%), and more held layers by 0.04 eV (3.5%), where the percentages are of those energies' mean size. The film is taken to be this form of the crystal, though it may grow in another, or be amorphous.", "method": "Plane-wave PAW DFT. rev-vdW-DF2 made the structures and vibrations, from starts that learned potentials proposed, and r²SCAN+rVV10, optB88-vdW and RPBE are single points on those structures. optB88-vdW is close kin to rev-vdW-DF2, so their agreement shows little. RPBE has no dispersion, so it binds large fragments too weakly, to the slab and to each other. A star marks what is adsorbed. Energies are electronic, with no zero-point energy unless they say so. PET-MAD ran with D3 dispersion.", "no_result": "In DFT no start left it on the surface with the layer and the slab whole, and with no bond to a spectator that would count here as another species. That doesn't show that it can't bind.", "run_times": ["a search for a fragment's layers with the learned potential PET-MAD (102 atoms): 4,499 s on 16 vCPUs (AMD EPYC).", "anneals by molecular dynamics, and relaxations with a learned potential, and not DFT (93 atoms): 82 s on one shared H100.", "relaxations with a learned potential, and not DFT, 2 runs (93 to 97 atoms): 1 to 4 s each on one shared H100.", "rev-vdW-DF2 relaxation of a slab, 6 runs (93 to 97 atoms): 66 to 556 s each on 16 vCPUs (AMD EPYC, Intel Xeon).", "rev-vdW-DF2 single point on a slab, with a search for lower electronic states, 3 runs (93 atoms): 66 to 267 s each on 16 vCPUs (AMD EPYC, Intel Xeon).", "a search for a fragment's poses with the learned potential PET-MAD (76 atoms): 441 s on 16 vCPUs (AMD EPYC).", "a search for a fragment's poses among spectators with the learned potential PET-MAD (97 atoms): 1,326 s on 16 vCPUs (Intel Xeon).", "r²SCAN+rVV10 single point on a slab, with a search for lower electronic states (93 atoms): 376 s on 16 vCPUs (Intel Xeon).", "optB88-vdW single point on a slab, with a search for lower electronic states (93 atoms): 48 s on 16 vCPUs (AMD EPYC).", "RPBE single point on a slab, with a search for lower electronic states (93 atoms): 82 s on 16 vCPUs (Intel Xeon)."]}